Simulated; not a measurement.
{"material": "Fd-3m YPt₂(110) on P-43m Cu₃NbS₄(110)", "family": "metals on semiconductors and insulators", "design": {"substrate": "Cu3NbS4", "film": "YPt2", "fit": 1}, "method": "One abrupt interface between two stoichiometric slabs in vacuum, at 0 K, with the film strained to the substrate. Indices are on the axes of each space group's standard setting. Each crystal was relaxed beforehand in r²SCAN+rVV10 in VASP. The learned potential PET-MAD ranked its faces and endings, and with D3 chose the arrangement, and but for magnetic metals and some other magnets set the film's thinning and inner displacements and each slab's far face, which DFT holds as they are. r²SCAN+rVV10 in our DFT code (PAW, 480 eV, dipole correction) relaxed up to 6 Å on each side of the interface, and the same atoms of each slab alone, for up to three pairs of endings. The values are those of the pair with the highest work of separation less the cost of its two cuts, which is the potential's less what the bare slabs gain in DFT. That pair's bare substrate is then looked up in a table, made once beforehand, of the slabs that this library's calculations relaxed for the same cut of that face. The lowest in the same cell and on the same k-mesh is taken, unless one on another mesh, or in a smaller cell that tiles this one, is clearly lower. Any with more paired anions is passed over. The table's slab is run as it stands, in this cell and on this k-mesh, and here it's 0.22 J/m² lower than the search's own. So the work of separation, the substrate's bare levels and the dipole are that slab's. The bare film is the search's own, and may not be its lowest. The field that carries the joined cell's band edges to the interface is still fitted with the search's own slab. Band edges are those of the unstrained bulk crystals in HSE06, plus any spin–orbit shift, lined up by the atoms' potentials in each slab's middle, and followed to the interface along any field there. The spin–orbit shifts of Cu₃NbS₄ are from r²SCAN in VASP.", "check_against_measurements": {"summary": "The barriers were compared with published measurements on 249 pairs, whatever face was measured and with a pair's two barriers related by its measured gap, and were 0.45 eV off for electrons and 0.53 for holes (root mean square), with the largest misses on wide gaps. Their differences between two substrates under one metal beat predicting none, though for electrons only narrowly without the gaps of over 5 eV, but those between two metals on one substrate didn't: they were 0.44 eV off against 0.38, though 70% of those measured at 0.2 eV or more had the right sign. The works were compared with those of 62 pairs, mostly from liquid drops on ceramics or glass and then raised by 28% (the median by which the solid metals' calculated surface energies exceed their liquids' measured surface tensions), and were 0.76 J/m² too high on average, most of all on nitrides, SiC and diamond, and their differences were worse than predicting none (1.04 against 0.54 J/m²). The dipole is unchecked. Where two metals' barriers were calculated to differ by 0.65 eV or more, the measured difference was typically a third of that, so a ranking of metals is the calculation's, and may not hold in real contacts. The 25 electron barriers that were calculated at 0.6 eV or less, with 1.5 eV or more for holes, were 0.5 eV too low on average. About a fifth of the library was added after this comparison: most of its magnets, ordered alloys and semimetals, every crystal of over 24 atoms, and those with Pr, Nd or a noble gas. Eleven electron barriers with those metals, seven of them Cr's, were then 0.77 eV off, or 0.43 without Cr on BN, which was 2.2 eV too low. Three more were stopped unfinished.", "properties": {"electron barrier": {"bar": "missed, with an error in a change of substrate of 0.63 eV, against a bar of 0.40 and 1.31 for predicting no change", "least_change_taken_as_resolved": "0.65 eV"}, "hole barrier": {"bar": "missed, with an error in a change of substrate of 0.80 eV, against a bar of 0.40 and 1.71 for predicting no change", "least_change_taken_as_resolved": "0.8 eV"}}, "failed": {"a barrier's change between two metals on one substrate": "an error of 0.44 eV, against a bar of 0.40 and 0.38 for predicting no change", "work of separation": "an error in a change of 1.04 J/m², against a bar of 0.45 and 0.54 for predicting no change"}}, "known_limit": "Against measurements of liquid metals on crystals with a gap, this method's works of separation did worse than predicting no change. They are those of ideal, clean faces, and can be many times the measured ones, above all on diamond, SiC and nitrides.", "warnings": ["Nothing tests how far the two crystals would react in time, or whether this interface could be grown. Other faces, endings or oxygen contents can give very different values."], "caution": "Some of these results are doubtful; see the notes after them.", "substrate": {"formula": "Cu3NbS4", "space_group": "P-43m", "lattice_lengths_A": [5.448, 5.448, 5.448], "face": "(110)", "cells_in_the_ending": 1, "outer_planes_before_relaxing": "CuS, CuNbS₂ at 1.9 Å (the cut goes through a plane of Cu₂S₂, and leaves it partly filled, with CuS)", "on_the_relaxed_bare_face": "each element's outermost atom lies at a depth of 0.0 Å for S, 1.7 Å for Nb and 1.9 Å for Cu", "hse06_gap_eV": 2.58, "r2scan_rvv10_gap_without_spin_orbit_coupling_eV": 1.81, "spin_orbit_coupling_included": true, "bare_ionisation_energy_eV": 7.5, "bare_electron_affinity_eV": 4.92}, "film": {"formula": "YPt2", "space_group": "Fd-3m", "lattice_lengths_A": [7.633, 7.633, 7.633], "face": "(110)", "cells_in_the_ending": 1, "outer_planes_before_relaxing": "Pt, Y₂Pt₂ at 1.3 Å, Pt₂ at 2.7 Å (the cut goes through a plane of Pt₂, and leaves it partly filled, with Pt)", "on_the_relaxed_bare_face": "each element's outermost atom lies at a depth of 0.0 Å for Pt and 1.1 Å for Y", "note": "The lattice lengths are the unstrained crystal's, and the bare levels the strained film's.", "bare_work_function_eV": 4.1}, "fit": "1 cell of YPt₂(110) on 1 of Cu₃NbS₄(110), with [1-10] along [001], in 42.0 Å² and 70 atoms; the film is strained by +0.9% and +0.9% in the plane and −0.4% along its normal", "values": {"electron_barrier_eV": 0.79, "hole_barrier_eV": 1.79, "work_of_separation_J_per_m2": 1.52, "shortest_distance_across_A": 2.35, "interface_dipole_eV": -1.61}, "standard_errors": {"work_of_separation_J_per_m2": 0.01, "shortest_distance_across_A": 0.04, "interface_dipole_eV": 0.14}, "definitions": {"electron_barrier_eV": "The substrate's conduction edge less the Fermi level.", "hole_barrier_eV": "The Fermi level less the substrate's valence edge.", "work_of_separation_J_per_m2": "The energy to part the interface into two relaxed slabs, with the film still strained.", "shortest_distance_across_A": "The shortest distance between an atom of the substrate and one of the film.", "interface_dipole_eV": "How far joining raises the film's levels against the substrate's, from where a common vacuum level puts them.", "standard_errors": "Rough allowances for tied endings or joined cells, a field in a slab, charge in r²SCAN's bands or a semimetal's gap on the k-mesh. They aren't statistical, and leave out the method's own error."}, "search": ["the learned potential PET-MAD, with D3's dispersion, relaxed 32 placings of 3 pairs of endings, and has a work of separation of 1.94 J/m² for this one, against its own bare slabs", "Cu₃NbS₄ ends, before relaxing and in one cell of its face, in CuS, CuNbS₂ at 1.9 Å (the cut goes through a plane of Cu₂S₂, and leaves it partly filled, with CuS)", "YPt₂ ends, before relaxing and in one cell of its face, in Pt, Y₂Pt₂ at 1.3 Å, Pt₂ at 2.7 Å (the cut goes through a plane of Pt₂, and leaves it partly filled, with Pt)"], "other_endings": ["with YPt₂ ending in Pt₂, Y₂Pt₂ at 1.3 Å, Pt₂ at 2.7 Å, the search's own cells rank 0.04 J/m² behind in the same DFT, and that pair was taken no further", "with YPt₂ ending in Y₂Pt₂, Pt₂ at 1.3 Å, Y₂Pt₂ at 2.7 Å, the search's own cells rank 0.06 J/m² behind in the same DFT, and that pair was taken no further", "another pair of endings ties with the first, in this ranking or in the potential's alone, so its values could have come first"], "bonding": "shortest distance across 2.35 Å (Pt–S, the film's atom first); contacts within 1.17 times their covalent radii and 0.7 Å of both atoms' shortest: Pt–S 2.4 per nm² at 2.35 Å, Pt–Cu 7.1 per nm² at 2.52–2.80 Å, Y–S 4.8 per nm² at 2.67–2.71 Å, Y–Cu 2.4 per nm² at 3.01 Å, Pt–Nb 2.4 per nm² at 3.04 Å", "structure": {"cell_A": [[5.448, 0.0, 0.0], [0.0, 7.704, 0.0], [0.0, 0.0, 46.08]], "symbols": "Cu S Cu Nb S S S Cu Cu S Cu Nb S S S Cu Cu S Cu Nb S S S Cu Cu S Cu Nb S S S Cu Cu S Cu Nb S S S Cu Pt Y Y Pt Pt Pt Pt Y Y Pt Pt Pt Pt Y Y Pt Pt Pt Pt Y Y Pt Pt Pt Pt Y Y Pt Pt Pt", "substrate_atoms": 40, "positions_from_the_learned_potential_A": [[2.97, 5.98, 7.22], [4.18, 4.19, 6.78], [0.01, 3.94, 8.7], [2.74, 3.85, 8.6], [1.4, 5.81, 8.78], [1.36, 2.04, 8.67], [4.03, 3.81, 10.52], [2.67, 1.93, 10.57], [2.77, 5.74, 10.63], [4.06, 0.0, 10.64], [0.0, 0.0, 12.52], [2.72, 0.0, 12.52], [1.39, 1.89, 12.52], [1.39, 5.82, 12.52], [4.06, 0.0, 14.41], [2.72, 5.78, 14.45], [2.72, 1.93, 14.45], [4.06, 3.85, 14.49], [0.0, 3.85, 16.37], [2.72, 3.85, 16.37], [1.39, 5.74, 16.37], [1.39, 1.96, 16.37], [4.06, 3.85, 18.26], [2.72, 1.93, 18.3], [2.72, 5.78, 18.3], [4.06, 0.0, 18.34], [0.0, 0.0, 20.23], [2.72, 0.0, 20.23], [1.39, 1.89, 20.23], [1.39, 5.82, 20.23], [4.07, 0.02, 22.12], [2.7, 5.81, 22.19], [2.79, 1.97, 22.07], [3.98, 3.91, 22.08], [0.15, 4.05, 23.61], [2.8, 3.82, 24.11], [1.62, 5.83, 24.25], [1.3, 2.05, 23.82], [4.54, 4.13, 25.66], [3.27, 5.92, 26.14], [0.86, 2.23, 39.3], [0.86, 4.73, 38.2], [3.58, 2.53, 38.28], [4.93, 7.48, 37.83], [2.24, 7.48, 37.83], [3.58, 5.28, 37.17], [0.86, 1.78, 36.75], [3.59, 0.8, 35.42], [0.86, 6.57, 35.43], [2.22, 3.7, 35.44], [4.94, 3.7, 35.43], [0.86, 1.78, 34.12], [3.58, 5.68, 34.25], [0.86, 4.64, 32.83], [3.58, 2.73, 32.83], [4.95, 7.54, 32.83], [2.22, 7.54, 32.82], [3.59, 5.61, 31.52], [0.83, 1.71, 31.44], [3.6, 0.76, 30.26], [0.87, 6.57, 30.22], [2.32, 3.62, 30.25], [5.04, 3.77, 30.2], [0.87, 1.93, 28.75], [3.54, 5.49, 28.75], [0.93, 4.74, 27.47], [3.69, 2.51, 27.55], [4.94, 7.54, 27.77], [2.19, 7.57, 27.76], [1.33, 2.03, 26.16]], "relaxed_positions_A": [[2.97, 5.98, 7.22], [4.18, 4.19, 6.78], [0.01, 3.94, 8.7], [2.74, 3.85, 8.6], [1.4, 5.81, 8.78], [1.36, 2.04, 8.67], [4.03, 3.81, 10.52], [2.67, 1.93, 10.57], [2.77, 5.74, 10.63], [4.06, 0.0, 10.64], [0.0, 0.0, 12.52], [2.72, 0.0, 12.52], [1.39, 1.89, 12.52], [1.39, 5.82, 12.52], [4.06, 0.0, 14.41], [2.72, 5.78, 14.45], [2.72, 1.93, 14.45], [4.06, 3.85, 14.49], [0.0, 3.85, 16.37], [2.72, 3.85, 16.37], [1.39, 5.74, 16.37], [1.39, 1.96, 16.37], [4.06, 3.85, 18.26], [2.72, 1.93, 18.3], [2.72, 5.78, 18.3], [4.06, 0.0, 18.34], [0.0, 0.0, 20.23], [2.72, 0.0, 20.23], [1.39, 1.89, 20.23], [1.39, 5.82, 20.23], [4.08, 0.02, 22.1], [2.75, 5.78, 22.18], [2.78, 1.96, 22.09], [4.0, 3.88, 22.09], [0.14, 4.02, 23.65], [2.78, 3.82, 24.15], [1.62, 5.82, 24.19], [1.29, 2.03, 23.83], [4.52, 4.19, 25.67], [3.25, 5.95, 26.17], [0.84, 2.26, 39.32], [0.84, 4.77, 38.22], [3.56, 2.56, 38.31], [4.91, 7.51, 37.85], [2.22, 7.52, 37.85], [3.56, 5.31, 37.19], [0.84, 1.82, 36.78], [3.57, 0.84, 35.44], [0.84, 6.61, 35.45], [2.2, 3.73, 35.46], [4.92, 3.73, 35.46], [0.84, 1.81, 34.14], [3.56, 5.71, 34.27], [0.84, 4.68, 32.85], [3.56, 2.77, 32.85], [4.93, 7.57, 32.86], [2.2, 7.58, 32.85], [3.56, 5.65, 31.52], [0.8, 1.76, 31.46], [3.57, 0.79, 30.28], [0.85, 6.62, 30.25], [2.33, 3.63, 30.25], [5.05, 3.83, 30.21], [0.86, 1.92, 28.78], [3.52, 5.52, 28.74], [0.92, 4.71, 27.6], [3.66, 2.54, 27.58], [4.89, 7.58, 27.76], [2.13, 7.56, 27.74], [1.34, 2.06, 26.18]], "largest_force_eV_per_A": 0.021}, "notes_on_the_results": {"warnings": ["Cu₃NbS₄'s bare levels, and so the dipole, are those of its partly filled plane, and may be far from a real surface's. So may the line-up, where the crystals hardly bond.", "Alone, the slab of Cu₃NbS₄ has rearranged, moving an atom of Cu by 4.0 Å. Its bare levels are that slab's, and the work is measured against it.", "The method joins the film to the table's slab again only where under 0.5 J/m² of work is left, so this joined cell is the search's own, and may not be the lowest. A lower one would have a higher work, and could have another line-up and dipole.", "The comparison with measurements had each search's own bare slabs and joined cell, so it doesn't test a work that is found this way."]}, "run_times": ["structure search with the learned potential PET-MAD and D3 (70 atoms): 199 s on 16 vCPUs (AMD EPYC).", "r²SCAN+rVV10 potentials and edges of a bulk crystal in our DFT code (8 atoms): 8 s on 16 vCPUs (Intel Xeon).", "HSE06 band edges of a bulk crystal in our DFT code (8 atoms): 28 s on 16 vCPUs (AMD EPYC).", "r²SCAN+rVV10 relaxation of a slab in our DFT code, 7 runs (30 to 70 atoms): 33 to 208 s each on 16 vCPUs (AMD EPYC, Intel Xeon).", "r²SCAN+rVV10 single point of a slab in our DFT code, 7 runs (30 to 70 atoms): 38 to 502 s each on 16 vCPUs (Intel Xeon).", "r²SCAN+rVV10 single point of the table's slab in our DFT code (40 atoms): 51 s on 16 vCPUs (AMD EPYC).", "HSE06 band edges of Cu₃NbS₄, at listed points and over the zone, in our DFT code (8 atoms): 17 s on 16 vCPUs (AMD EPYC)."]}